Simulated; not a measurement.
{"reaction": "IrCl3 + H2O → IrH(OH)Cl3", "what": "Oxidative addition in the gas: the metal inserts into the O–H bond of H2O.", "about": "One reaction of two uncharged molecules in the gas. The first is a precursor for atomic layer or chemical vapour deposition, a fragment of one or the product of its earlier exchanges, and the other a co-reactant, etchant, by-product or radical that it may meet. Such reactions run where doses overlap, and are only analogues of those on a surface. The reaction was listed by rule, so the same pair may react faster in another way, and its molecules may never have been made. Each is taken as a monomer, though some, such as BH3 and many of Al's, dimerise. Formulas show which atoms are joined, and no multiple bonds.", "method": {"program": "PySCF 2.15.1, in Gaussian basis sets with density fitting. Elements beyond Kr have scalar-relativistic core potentials, and lighter ones no relativity.", "search": "The learned potential OrbMol-v2 searched each molecule's shapes, conformers and spins. It sought the path from random guesses with the bonds half made, and by drawing the free molecules together, and followed each saddle down on both sides. Isomers of one complex are taken to interconvert freely.", "structures": "The lowest few forms of each molecule and the lowest path's saddles were relaxed in ωB97X-D3(BJ), in def2-TZVP with def2-SVP on C and H. So were that path's intermediates, and the reactants' complex and the deepest one where the potential binds them by over 34 kJ/mol, in one whole spin. That functional also gave the harmonic vibrations (by finite differences), the dipoles, the Mayer bond orders and the Hirshfeld charges, whose free atoms are spherical, spin-restricted Hartree–Fock ones.", "energies": "Single points on those structures in def2-TZVPD, with no counterpoise correction. ωB97M-V is the main method, and each molecule has the spin that is lowest in it. Open shells are unrestricted, and so is a singlet saddle, pair's complex or molecule with a partly filled d shell, where ωB97X-D3(BJ) finds that lower. Those states were tested for stability only in that functional, from which the others start. The d⁰ molecules of Cr, Ru and Os were tested too, unless a doubt says otherwise, but are taken as open shells only where all four functionals prefer that by 8 kJ/mol or more, since exact exchange favours it. Other singlet molecules are restricted and untested. r²SCAN has no exact exchange, and usually puts barriers too low. Spin–orbit coupling is left out, but for the levels of free O, OH and halogen atoms, which are from separate first-order PBE0 runs in our DFT code.", "CCSD(T)": "On restricted Hartree–Fock orbitals with a frozen core, in def2-TZVPP, plus MP2's change on going to def2-QZVPP. It isn't extrapolated to a complete basis. Transition metals' outer s and p shells, and the d shells of Ga to Br and In to I, are correlated in these valence bases with no counterpoise correction, which overbinds their saddles and complexes (by up to 26 kJ/mol, or 39%, in a few tests in MP2).", "thermal_terms": "Ideal gases at 1 bar, of rigid rotors with unscaled harmonic vibrations, each in one conformer. The entropy of modes under about 100 cm⁻¹ is damped by Grimme's formula. All the methods share these terms.", "rates": "Transition-state theory from the free reactants over each saddle, with Eckart's tunnelling. That is in series with their meeting, as hard spheres 5 Å across, and with the products' parting, by detailed balance with such a meeting (or for a single product, with its falling apart at kT/h). They're forward rates, in the limit of high pressure, with any complex in a steady state. An error of 10 kJ/mol changes one eightfold at 300 °C. The shared entropies' error can be tenfold too, and isn't in the spread."}, "known_errors": ["Against measurements on small molecules, ωB97M-V missed three of our five marks. Its reaction enthalpies are off by 7 kJ/mol on average (8%) in 27 cases with no transition metal, which passed, and by 20 (24%) in 14 with one, which missed. Its 16 rates of abstraction are off threefold on average, which passed. Its 12 other rates are off twentyfold, and their changes between like cases by 106%, which missed. The worst are its only two of transition metals: Ti(NMe2)4 with NH3 is ten million times too slow, for no known reason, and Fe(CO)4 with H2, which changes spin, 20,000 times too fast. Its 20 activation energies are off by 7 kJ/mol (42%), which missed. In that order CCSD(T), which lacks that Ti case, is off by 6%, 16%, elevenfold, eightfold and 21%. Four more cases have no calculated rate. Nearly all the rates are of silanes and germanes, and none is of Mo, W, Ru, Rh or Ir, nor of an exchange between centres, a silylation, an addition to an oxo or a transfer of O.", "In 47 random cases with a rate, most of them small, a separate search from other random starts gave one over ten times higher in 1 (2%), by 300,000 times, and over ten times lower in 2.", "DFT refines only the potential's lowest saddle for a stage, unless that fails. "], "molecules": {"IrCl3": {"spin": "triplet", "other_spins_over_it_kJ_mol": {"singlet": {"ωB97M-V": 14.1, "PW6B95-D3(BJ)": 18.3, "PBE0-D3(BJ)": 24.4, "r²SCAN-D4": 32.8}}, "charges_e": ["Ir +0.28"], "dipole_D": 1.08, "symmetry_number": 2}, "H2O": {"spin": "singlet", "reacting_bonds": ["O–H 0.96 Å, order 1.00"], "dipole_D": 2.05, "symmetry_number": 2}, "IrH(OH)Cl3": {"spin": "triplet", "other_spins_over_it_kJ_mol": {"singlet": {"ωB97M-V": 15.1, "PW6B95-D3(BJ)": 24.5, "PBE0-D3(BJ)": 29.5, "r²SCAN-D4": 36.6}}, "reacting_bonds": ["Ir–O 1.88 Å, order 1.08", "Ir–H 1.53 Å, order 0.93"], "charges_e": ["Ir +0.43"], "dipole_D": 1.04, "symmetry_number": 1}}, "the_parted_bond_in_the_product": "O–H 2.52 Å, order 0.02", "reaction_enthalpy_at_298_K_kJ_mol": {"ωB97M-V": 10.3, "PW6B95-D3(BJ)": -2.1, "PBE0-D3(BJ)": -12.9, "r²SCAN-D4": -46.4, "CCSD(T)": -1.2, "range": "56.7 kJ/mol, 389% of their mean size", "signs": "differ"}, "of_which_zero_point_kJ_mol": 3.6, "reaction_entropy_at_298_K_J_mol_K": -149.9, "ωB97M-V_reaction_free_energy_at_1_bar_kJ_mol": {"100 °C": 66.1, "200 °C": 80.7, "300 °C": 95.0, "400 °C": 109.0}, "paths": [{"whole_spin": "triplet", "tries": 192, "path": "The lowest found. A lower one may exist.", "stages": [{"saddle_between": "the reactants' complex and the product, by descents in DFT", "imaginary_mode_cm-1": "1238i", "enthalpy_over_the_free_reactants_at_298_K_kJ_mol": {"ωB97M-V": 65.0, "PW6B95-D3(BJ)": 57.0, "PBE0-D3(BJ)": 46.8, "r²SCAN-D4": 18.1, "CCSD(T)": 56.4, "range": "46.9 kJ/mol, 96% of their mean size", "signs": "agree"}, "of_which_zero_point_kJ_mol": -2.0, "entropy_at_298_K_J_mol_K": -150.5, "parting": ["O–H 1.51 Å, order 0.25"], "forming": ["Ir–O 1.98 Å, order 0.80", "Ir–H 1.59 Å, order 0.71"], "charge_on_the_first_reactants_atoms_e": -0.07, "spin_on_them": 1.8, "structure_Å": "Ir 0.00 0.00 0.00; Cl 0.22 -2.00 1.02; Cl -0.29 2.18 -0.40; Cl -1.64 -0.65 -1.33; O 1.74 0.44 0.83; H 1.46 0.15 -0.62; H 2.06 -0.38 1.26"}], "lowest_complexes_found": [{"what": "the reactants' complex", "enthalpy_over_the_free_reactants_at_298_K_kJ_mol": {"ωB97M-V": -115.9, "PBE0-D3(BJ)": -102.4, "r²SCAN-D4": -100.4, "range": "15.5 kJ/mol, 15% of their mean size", "signs": "agree"}, "entropy_at_298_K_J_mol_K": -143.4, "parting": ["O–H 0.97 Å, order 0.94"], "forming": ["Ir–O 2.09 Å, order 0.42", "Ir–H 2.65 Å, order 0.00"], "charge_on_the_first_reactants_atoms_e": -0.28, "spin_on_them": 1.96}]}], "rates": {"°C": [100, 200, 300, 400], "log10_rate_constant_cm3_per_molecule_and_s": {"ωB97M-V": [-22.9, -20.9, -19.6, -18.6], "PW6B95-D3(BJ)": [-21.7, -20.0, -18.9, -18.0], "PBE0-D3(BJ)": [-20.3, -18.9, -17.9, -17.2], "r²SCAN-D4": [-16.4, -15.8, -15.3, -15.0], "CCSD(T)": [-21.7, -20.0, -18.8, -17.9], "range": [6.5, 5.1, 4.3, 3.6]}, "ωB97M-V_log10_chance_per_collision": [-13.6, -11.7, -10.4, -9.5], "ωB97M-V_limited_at_300_°C_by": "a saddle", "ωB97M-V_tunnelling_factor_at_the_highest_saddle": [3.0, 1.9, 1.6, 1.4]}, "doubts": ["A single product has to lose its energy in collisions, so at a reactor's low pressure the rate can be far lower, or the product may fall apart in another way.", "An open 5d shell has strong spin–orbit coupling, which is left out, and can move these energies by tens of kJ/mol.", "Some of these results are doubtful; see the notes after them."], "notes_on_the_results": {"doubts": ["A complex didn't converge in PW6B95-D3(BJ).", "At 100 °C and 1 bar a complex's free energy in ωB97M-V is 62 kJ/mol under both the free reactants' and the products'. So once collisions have cooled it the pair can be held there, and the products may come far more slowly than this rate, which counts only free reactants."]}, "run_times": ["search over shapes, conformers and spins, with the learned potential OrbMol-v2, 3 runs (3 to 7 atoms): 13 to 63 s each on 4 vCPUs (AMD EPYC, Intel Xeon).", "ωB97X-D3(BJ) relaxations and vibrations, and single points in four functionals, in PySCF, 2 runs (4 to 7 atoms): 2,136 to 4,282 s each on 16 vCPUs (AMD EPYC).", "ωB97X-D3(BJ) relaxations and vibrations, and single points in four functionals, in PySCF (3 atoms): 18 s on 4 vCPUs (AMD EPYC).", "search for a reaction's path, with the learned potential OrbMol-v2, 2 runs (7 atoms): 119 to 216 s each on 16 vCPUs (AMD EPYC).", "ωB97X-D3(BJ) saddle search and vibrations, and single points in four functionals, in PySCF (7 atoms): 1,815 s on 8 vCPUs (Intel Xeon).", "ωB97X-D3(BJ) relaxation of a complex, its vibrations, and single points in four functionals, in PySCF (7 atoms): 958 s on 8 vCPUs (AMD EPYC).", "CCSD(T) in a triple-zeta basis, and MP2 in that and a quadruple-zeta one, in PySCF, 2 runs (7 atoms): 1,848 to 3,134 s each on 16 vCPUs (AMD EPYC).", "CCSD(T) in a triple-zeta basis, and MP2 in that and a quadruple-zeta one, in PySCF (4 atoms): 628 s on 8 vCPUs (AMD EPYC).", "CCSD(T) in a triple-zeta basis, and MP2 in that and a quadruple-zeta one, in PySCF (3 atoms): 5 s on 4 vCPUs (AMD EPYC)."]}